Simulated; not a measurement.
{"formula": "PdGe2", "space_group": "Fm-3m", "property": "phonon spectrum", "method": {"name": "harmonic phonons by finite displacements in r²SCAN", "program": "The DFT code for the forces and phonopy 4.13 for the interpolation, with our own scripts for the force constants and sums", "known_error": "In our tests on crystals that r²SCAN makes metals without moments, the entropy at 298 K was typically 2% from the measured one and at worst 13% too low (13 crystals), the highest optical frequency at Γ, without any longitudinal shift, typically 4% and at worst 14% (14), and the zone's boundary wasn't tested."}, "notes": ["The force constants are from frozen waves at 6 distinct wavevectors, on a superlattice that is at least 12 Å across. The softest waves were calculated again with more k-points.", "The electrons are smeared by 0.15 eV, which weakens any anomaly that comes from the Fermi surface.", "The sums over the modes are given whether or not the crystal survives to each temperature, and leave out anharmonicity, thermal expansion and the electrons' part.", "The k-points can move a metal's low modes far: in our tests a denser mesh raised one by half in one metal, and made a large imaginary one real in another.", "An instability that the Fermi surface causes between the calculated wavevectors could be missed, as could a weak one to a uniform strain.", "The Debye temperature is that of a Debye spectrum with the same mean frequency, and can lie far from the usual one, which rests on the sound waves."], "caution": "Some of these results are doubtful; see the notes after them.", "values": {"has_imaginary_modes": false, "highest_frequency_cm-1": 195, "optical_frequencies_at_gamma_cm-1": [145, 145, 145, 169, 169, 169], "frequencies_at_zone_boundary_cm-1": {"L": [28, 28, 117, 136, 136, 165, 181, 185, 185], "X": [48, 48, 111, 115, 115, 137, 191, 195, 195]}, "dispersion_cm-1": {"(ζ, 0, 0)": {"ζ = 0": [0, 0, 0, 145, 145, 145, 169, 169, 169], "ζ = 1/4*": [16, 16, 42, 139, 139, 148, 170, 177, 177], "ζ = 1/2": [30, 30, 81, 130, 130, 144, 178, 186, 186], "ζ = 3/4*": [42, 42, 119, 121, 121, 125, 188, 192, 192], "ζ = 1": [48, 48, 111, 115, 115, 137, 191, 195, 195]}, "(ζ, ζ, 0)": {"ζ = 0": [0, 0, 0, 145, 145, 145, 169, 169, 169], "ζ = 1/4*": [14, 32, 56, 136, 142, 147, 169, 180, 181], "ζ = 1/2": [40, 73, 92, 121, 142, 163, 178, 179, 183], "ζ = 3/4*": [53, 97, 107, 111, 126, 153, 180, 185, 190], "ζ = 1": [48, 48, 111, 115, 115, 137, 191, 195, 195]}, "(ζ, ζ, ζ)": {"ζ = 0": [0, 0, 0, 145, 145, 145, 169, 169, 169], "ζ = 1/8*": [8, 8, 41, 142, 144, 144, 172, 172, 177], "ζ = 1/4*": [16, 16, 77, 140, 140, 144, 177, 177, 184], "ζ = 3/8*": [24, 24, 106, 137, 137, 156, 182, 182, 185], "ζ = 1/2": [28, 28, 117, 136, 136, 165, 181, 185, 185]}}, "density_of_states": {"bin_width_cm-1": 10, "percent_of_modes": [0, 1, 2, 4, 4, 4, 3, 3, 3, 2, 5, 8, 7, 9, 6, 3, 4, 10, 21, 3]}, "mean_frequency_cm-1": 129, "mean_frequency_by_element_cm-1": {"Pd": 111, "Ge": 138}, "debye_temperature_of_the_mean_frequency_K": 247, "widest_gap_cm-1": 0, "zero_point_energy_meV_per_atom": 24.0, "vibrational_free_energy_meV_per_atom": {"50 K": 23, "100 K": 17, "200 K": -8, "298 K": -45, "600 K": -201, "1000 K": -467}, "vibrational_entropy_J_per_K_mol_atoms": {"50 K": 6.3, "100 K": 16.3, "200 K": 30.9, "298 K": 40.4, "600 K": 57.5, "1000 K": 70.1}, "isochoric_heat_capacity_J_per_K_mol_atoms": {"50 K": 9.9, "100 K": 18.5, "200 K": 23.0, "298 K": 24.0, "600 K": 24.7, "1000 K": 24.9}, "isochoric_specific_heat_at_298_K_J_per_g_K": 0.287, "mean_on_site_force_constant_N_per_m": {"Pd": 98, "Ge": 90}, "rms_displacement_along_one_axis_at_298_K_Å": null, "rms_displacement_along_one_axis_at_0_K_Å": {"Pd": 0.047, "Ge": 0.047}}, "structure": {"cell": {"a": 6.012}, "sites": [["Pd", "4a", 0, 0, 0], ["Ge", "8c", 0.25, 0.25, 0.25]], "relaxed_in": "r²SCAN", "starting_structure": "a guess, made by putting other elements into a known structure and scaling its cell"}, "ground_state": {"method": "r²SCAN", "program": "dft", "energy_above_hull_meV_per_atom": 150, "magnetic_order": "none"}, "notes_on_the_results": {"notes": ["The zone's boundary is listed only where a wave doubles the cell. The softest mode there has 58% of its kinetic energy on Pd and 42% on Ge, and moves the atoms mostly across the wavevector. Pd moves furthest.", "The spectrum has no gap wider than 6 cm⁻¹.", "In the interpolation, a few waves near zero frequency give 10% of the atoms' mass-weighted mean square displacement when warm. So the displacements at 298 K are unsettled and may be far off, and those at 0 K and the sums at 50 to 200 K are less sure than the rest.", "The dispersion's lines are in the reciprocal axes of the conventional cell, and run from Γ up to the wave that doubles the primitive cell. A point with * is interpolated, which is least sure for the lowest branches, and can make a real mode imaginary. Here the interpolation may well make the lowest modes too soft.", "The remaining notes are on the crystal's structure and ground state.", "Another structure of this formula, one built by analogy with a form of PtGe₂, in space group Pnnm, lies 45 meV per atom below the crystal."]}, "run_times": {"this_property": ["r²SCAN single point, 2 runs (3 atoms): 9 s (3,456 k-points) and 14 s (20×20×20 k-mesh) on 4 vCPUs (Intel Xeon).", "r²SCAN single point, 11 runs: from 19 s (3 atoms, 3,456 k-points) to 1.9 min (6 atoms, 4,000 k-points) on 16 vCPUs (Intel Xeon), summing to 12 min.", "phonopy, phonon spectrum and thermal properties from given force constants (3 atoms): 3 s on 4 vCPUs (Intel Xeon).", "phonopy, phonon density of states from given force constants (3 atoms): 2 s on 4 vCPUs (Intel Xeon).", "phonopy, phonon dispersion from given force constants (3 atoms): 2 s on 4 vCPUs (Intel Xeon).", "Together these used 3.1 vCPU-hours."]}}